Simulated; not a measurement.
{"series": "Thermal ALD from Mo((CH3)3CN)2(N(CH3)2)2 and SiH4 and then H2", "what_changes": "the film or its face", "about": "These values are gathered from the members' own records, and the series may have further members that aren't given here. A pair of members is compared in the methods that have both. The methods disagree on it if two put it in opposite orders, each by more than any stated margin, and it's otherwise too close to tell if one is within that margin. Signs are counted likewise. A percentage is null where the mean size is within the margin. Agreement between methods doesn't show that they're right.", "quantities": [{"quantity": "the lowest temperature at which the precursor by itself goes on depositing its metal, or a carbide, nitride, oxide or phosphide of it, in K", "methods_and_checks": ["Our own mean-field simulations of thermal ALD on one face of the film, every 25 °C from 50 to 650 °C, with rate constants from plane-wave DFT: rev-vdW-DF2's structures and vibrations, and each functional's single points. Doses are 10 Pa of the precursor for 2 s and 100 Pa of each co-reactant for 10 s. optB88-vdW is close kin to rev-vdW-DF2, and RPBE has no dispersion, which can give a molecule a false barrier to landing. The model has only the film's own surface and buries free carbon only where a quantity says so, so it can miss the decomposition that ends a real window. It assumes that by-products never return, so that an uphill cycle can run, that a dose of Si or B limits itself, and that just one layer of a compound film can react in a cycle, and mixes freely. It also assumes that H and a co-reactant's own species don't crowd the precursor's, though in DFT's layers they do. Many windows rest on that, so a note gives rev-vdW-DF2's value with shared crowding where it differs. Each cycle has its own list of steps, whose choice can change a carbon-bearing precursor's growth hundreds of times, and decide whether there is any. A full layer can jam, since a step's products need their whole size in it, which can give a false lack of growth. Growth can be very sensitive to those sizes: making one residue 7% smaller cut one cycle's a hundredfold, and giving fragments that differ only in H their own sizes, in place of one, moved some onsets by over 200 K, in several functionals alike. Growth counts as the film's where it's near its composition, the precursor doesn't go on depositing with its residues, and no one foreign solid stays favoured, with over one atom a nm² of its foreign elements on the face, through all the doses (in unlimited growth, the precursor's) of the last cycle, or of most of the last ones where they swing. One usually is after some dose, so a real film may be impure. Growth doesn't count as self-limited where a longer dose of the precursor, or of a co-reactant with Al or Zn, was found to raise the deposit steeply, to several layers. All four functionals put every checked deposition from a halide, a carbonyl or RuO4 too far uphill, by about half of its enthalpy's mean size, so a lack of growth, or etching, may be false even where they agree. This model missed our pass mark against published processes (70% of each outcome right, and temperatures within 50 K, better than guessing their median and 75% in order). So did an earlier version, whose cases guided its changes. It ran at its own doses, on flat faces, and is fitted to no case, but wasn't built blind to any. Growth counted, self-limited or not, at any temperature that the paper tried, unless one foreign solid stayed favoured. The figures are rev-vdW-DF2's. Its new cases are too few for a pass. Of 6 processes that grew the metal, it grew it in 3, but all of those are just old cases with one more dose. In 6 that grew an oxide or a nitride, it grew no metal, but nothing else either. For 7 precursors, its temperatures of decomposition were a mean 219 K from the published ones (42% of the absolute temperature; +162 K with its sign), or 120 K (23%; +40 K) if their carbon can become graphite, against 85 K for guessing their median. Many of the published ones are only upper bounds, and one is disputed. On the old cases, which are no test of the changes, it grew the metal in 19 of the 24 that did (RPBE in 4, and rev-vdW-DF2 in 2 if every adsorbate crowds every other), and wrongly in 3 of the 11 that didn't. It was off by 78 K (16%; +58 K) in 18 lowest reported temperatures of growth, against 47 K for guessing, and by 267 K (50%; +255 K) in 8 of decomposition, or 126 K (24%; +37 K) with graphite, against 86 K. Temperatures outside 50 to 650 °C count as those ends, and without graphite 9 of the 15 precursors didn't decompose below 650 °C. Most of the processes that grew the metal burn the ligands of Ru, Rh or Ir, and none confirms the model's growth from a chloride, or of a silicide or an aluminide. The model also missed our pass mark on published processes for Co, Cu, Ni, Pt, W and four nitrides, with no silicide or aluminide among them. They were listed beforehand, but the model was then changed after runs on closely related cycles, and a few weren't calculated. In rev-vdW-DF2 it grew the metal in 13 of 15 that did (7 if every adsorbate crowds every other, and 4 in RPBE), though two of those were only a Cu precursor's own decomposition. The count stayed at 13 until more of nitrogen's steps were added, which made it 14, but that came after these results had been seen, so the gain is no test. It grew the metal in just 2 of 12 more that had been set aside as poorer tests. It grew a conducting nitride in 2 of 10 that did, and only from 450 °C. Of 28 that gave an oxide, another nitride or nothing, it wrongly grew the conductor in 11 (4 with that crowding), and nothing in 14. With O₂ or O₃ as the only co-reactant, all 12 processes of Co, Cu, Ni and W really gave oxides, but it gave the metal in 7. It was off by a mean 122 K (23% of the absolute temperature; +89 K with its sign) in 11 lowest reported temperatures of growth, most of all on the nitrides, against 79 K for guessing their median. In 11 temperatures of decomposition, many only bounds and none on Cu or Ni, it was off by 264 K (51%; +264 K), or 135 K (26%; +84 K) with graphite, against 66 K. Those figures count as 650 °C the 2 that didn't grow below that, and the 7 that didn't decompose (1 with graphite)."], "members": [{"member": "Mo₃Si(110)", "note": "No temperature can be given in RPBE. With shared crowding, 523 K. Any metal from the precursor by itself grows at this compound face's rates, though it would soon cover the face, so such growth may be false. The precursor's carbon has no sink in the model's main runs, so any that stays shuts the face, and limits the growth by assumption. A lack of deposition by the precursor alone, or a window's upper end, is therefore no sign that it's stable. In the other limit, if its carbon can also become graphite with no barrier, which may be too easy, the precursor alone first goes on depositing at 250 °C in rev-vdW-DF2. Only bare C atoms and chains become graphite, so any other fragments can jam the face, and delay that by over 100 K. Near or below the simulated amounts of N*, DFT's layers rebuild the face or react, so their saturation is unsure, and a real face may go on reacting.", "rev-vdW-DF2": 548.0, "optB88-vdW": 573.0}, {"member": "Mo₅Si₃(110)", "note": "No temperature can be given in RPBE. Any metal from the precursor by itself grows at this compound face's rates, though it would soon cover the face, so such growth may be false. The precursor's carbon has no sink in the model's main runs, so any that stays shuts the face, and limits the growth by assumption. A lack of deposition by the precursor alone, or a window's upper end, is therefore no sign that it's stable. In the other limit, if its carbon can also become graphite with no barrier, which may be too easy, the precursor alone first goes on depositing at 475 °C in rev-vdW-DF2. Only bare C atoms and chains become graphite, so any other fragments can jam the face, and delay that by over 100 K. Near or below the simulated amounts of N*, DFT's layers rebuild the face or react, so their saturation is unsure, and a real face may go on reacting.", "rev-vdW-DF2": 748.0, "optB88-vdW": 798.0}, {"member": "hexagonal MoSi₂(10-11)", "note": "No temperature can be given in RPBE. Any metal from the precursor by itself grows at this compound face's rates, though it would soon cover the face, so such growth may be false. The precursor's carbon has no sink in the model's main runs, so any that stays shuts the face, and limits the growth by assumption. A lack of deposition by the precursor alone, or a window's upper end, is therefore no sign that it's stable. In the other limit, if its carbon can also become graphite with no barrier, which may be too easy, the precursor alone first goes on depositing at 550 °C in rev-vdW-DF2. Only bare C atoms and chains become graphite, so any other fragments can jam the face, and delay that by over 100 K. Near or below the simulated amounts of N*, DFT's layers rebuild the face or react, so their saturation is unsure, and a real face may go on reacting.", "r²SCAN+rVV10": 923.0}, {"member": "tetragonal MoSi₂(110)", "note": "No temperature can be given in rev-vdW-DF2, r²SCAN+rVV10 and RPBE. With shared crowding, 923 K. Any metal from the precursor by itself grows at this compound face's rates, though it would soon cover the face, so such growth may be false. The precursor's carbon has no sink in the model's main runs, so any that stays shuts the face, and limits the growth by assumption. A lack of deposition by the precursor alone, or a window's upper end, is therefore no sign that it's stable. In the other limit, if its carbon can also become graphite with no barrier, which may be too easy, the precursor alone first goes on depositing at 400 °C in rev-vdW-DF2. Only bare C atoms and chains become graphite, so any other fragments can jam the face, and delay that by over 100 K. Near or below the simulated amounts of N*, DFT's layers rebuild the face or react, so their saturation is unsure, and a real face may go on reacting.", "optB88-vdW": 898.0}, {"member": "tetragonal MoSi₂(112)", "note": "No temperature can be given in RPBE. With shared crowding, 573 K. Any metal from the precursor by itself grows at this compound face's rates, though it would soon cover the face, so such growth may be false. The precursor's carbon has no sink in the model's main runs, so any that stays shuts the face, and limits the growth by assumption. A lack of deposition by the precursor alone, or a window's upper end, is therefore no sign that it's stable. In the other limit, if its carbon can also become graphite with no barrier, which may be too easy, the precursor alone first goes on depositing at 500 °C in rev-vdW-DF2. Only bare C atoms and chains become graphite, so any other fragments can jam the face, and delay that by over 100 K. Near or below the simulated amounts of N*, DFT's layers rebuild the face or react, so their saturation is unsure, and a real face may go on reacting.", "rev-vdW-DF2": 773.0, "r²SCAN+rVV10": 523.0, "optB88-vdW": 798.0}]}, {"quantity": "the lowest temperature at which one dose of the precursor by itself leaves a C atom a nm² in broken ligands, in K", "methods_and_checks": ["Our own mean-field simulations of thermal ALD on one face of the film, every 25 °C from 50 to 650 °C, with rate constants from plane-wave DFT: rev-vdW-DF2's structures and vibrations, and each functional's single points. Doses are 10 Pa of the precursor for 2 s and 100 Pa of each co-reactant for 10 s. optB88-vdW is close kin to rev-vdW-DF2, and RPBE has no dispersion, which can give a molecule a false barrier to landing. The model has only the film's own surface and buries free carbon only where a quantity says so, so it can miss the decomposition that ends a real window. It assumes that by-products never return, so that an uphill cycle can run, that a dose of Si or B limits itself, and that just one layer of a compound film can react in a cycle, and mixes freely. It also assumes that H and a co-reactant's own species don't crowd the precursor's, though in DFT's layers they do. Many windows rest on that, so a note gives rev-vdW-DF2's value with shared crowding where it differs. Each cycle has its own list of steps, whose choice can change a carbon-bearing precursor's growth hundreds of times, and decide whether there is any. A full layer can jam, since a step's products need their whole size in it, which can give a false lack of growth. Growth can be very sensitive to those sizes: making one residue 7% smaller cut one cycle's a hundredfold, and giving fragments that differ only in H their own sizes, in place of one, moved some onsets by over 200 K, in several functionals alike. Growth counts as the film's where it's near its composition, the precursor doesn't go on depositing with its residues, and no one foreign solid stays favoured, with over one atom a nm² of its foreign elements on the face, through all the doses (in unlimited growth, the precursor's) of the last cycle, or of most of the last ones where they swing. One usually is after some dose, so a real film may be impure. Growth doesn't count as self-limited where a longer dose of the precursor, or of a co-reactant with Al or Zn, was found to raise the deposit steeply, to several layers. All four functionals put every checked deposition from a halide, a carbonyl or RuO4 too far uphill, by about half of its enthalpy's mean size, so a lack of growth, or etching, may be false even where they agree. This model missed our pass mark against published processes (70% of each outcome right, and temperatures within 50 K, better than guessing their median and 75% in order). So did an earlier version, whose cases guided its changes. It ran at its own doses, on flat faces, and is fitted to no case, but wasn't built blind to any. Growth counted, self-limited or not, at any temperature that the paper tried, unless one foreign solid stayed favoured. The figures are rev-vdW-DF2's. Its new cases are too few for a pass. Of 6 processes that grew the metal, it grew it in 3, but all of those are just old cases with one more dose. In 6 that grew an oxide or a nitride, it grew no metal, but nothing else either. For 7 precursors, its temperatures of decomposition were a mean 219 K from the published ones (42% of the absolute temperature; +162 K with its sign), or 120 K (23%; +40 K) if their carbon can become graphite, against 85 K for guessing their median. Many of the published ones are only upper bounds, and one is disputed. On the old cases, which are no test of the changes, it grew the metal in 19 of the 24 that did (RPBE in 4, and rev-vdW-DF2 in 2 if every adsorbate crowds every other), and wrongly in 3 of the 11 that didn't. It was off by 78 K (16%; +58 K) in 18 lowest reported temperatures of growth, against 47 K for guessing, and by 267 K (50%; +255 K) in 8 of decomposition, or 126 K (24%; +37 K) with graphite, against 86 K. Temperatures outside 50 to 650 °C count as those ends, and without graphite 9 of the 15 precursors didn't decompose below 650 °C. Most of the processes that grew the metal burn the ligands of Ru, Rh or Ir, and none confirms the model's growth from a chloride, or of a silicide or an aluminide. The model also missed our pass mark on published processes for Co, Cu, Ni, Pt, W and four nitrides, with no silicide or aluminide among them. They were listed beforehand, but the model was then changed after runs on closely related cycles, and a few weren't calculated. In rev-vdW-DF2 it grew the metal in 13 of 15 that did (7 if every adsorbate crowds every other, and 4 in RPBE), though two of those were only a Cu precursor's own decomposition. The count stayed at 13 until more of nitrogen's steps were added, which made it 14, but that came after these results had been seen, so the gain is no test. It grew the metal in just 2 of 12 more that had been set aside as poorer tests. It grew a conducting nitride in 2 of 10 that did, and only from 450 °C. Of 28 that gave an oxide, another nitride or nothing, it wrongly grew the conductor in 11 (4 with that crowding), and nothing in 14. With O₂ or O₃ as the only co-reactant, all 12 processes of Co, Cu, Ni and W really gave oxides, but it gave the metal in 7. It was off by a mean 122 K (23% of the absolute temperature; +89 K with its sign) in 11 lowest reported temperatures of growth, most of all on the nitrides, against 79 K for guessing their median. In 11 temperatures of decomposition, many only bounds and none on Cu or Ni, it was off by 264 K (51%; +264 K), or 135 K (26%; +84 K) with graphite, against 66 K. Those figures count as 650 °C the 2 that didn't grow below that, and the 7 that didn't decompose (1 with graphite)."], "members": [{"member": "Mo₃Si(110)", "note": "None up to 923 K in RPBE. Perhaps lower in rev-vdW-DF2. Any metal from the precursor by itself grows at this compound face's rates, though it would soon cover the face, so such growth may be false. The precursor's carbon has no sink in the model's main runs, so any that stays shuts the face, and limits the growth by assumption. A lack of deposition by the precursor alone, or a window's upper end, is therefore no sign that it's stable. In the other limit, if its carbon can also become graphite with no barrier, which may be too easy, the precursor alone first goes on depositing at 250 °C in rev-vdW-DF2. Only bare C atoms and chains become graphite, so any other fragments can jam the face, and delay that by over 100 K. Near or below the simulated amounts of N*, DFT's layers rebuild the face or react, so their saturation is unsure, and a real face may go on reacting.", "rev-vdW-DF2": 323.0, "r²SCAN+rVV10": 348.0, "optB88-vdW": 348.0}, {"member": "Mo₅Si₃(110)", "note": "None up to 923 K in RPBE. Perhaps lower in rev-vdW-DF2, r²SCAN+rVV10 and optB88-vdW. Any metal from the precursor by itself grows at this compound face's rates, though it would soon cover the face, so such growth may be false. The precursor's carbon has no sink in the model's main runs, so any that stays shuts the face, and limits the growth by assumption. A lack of deposition by the precursor alone, or a window's upper end, is therefore no sign that it's stable. In the other limit, if its carbon can also become graphite with no barrier, which may be too easy, the precursor alone first goes on depositing at 475 °C in rev-vdW-DF2. Only bare C atoms and chains become graphite, so any other fragments can jam the face, and delay that by over 100 K. Near or below the simulated amounts of N*, DFT's layers rebuild the face or react, so their saturation is unsure, and a real face may go on reacting.", "rev-vdW-DF2": 323.0, "r²SCAN+rVV10": 323.0, "optB88-vdW": 323.0}, {"member": "hexagonal MoSi₂(10-11)", "note": "None up to 923 K in RPBE. Perhaps lower in rev-vdW-DF2, r²SCAN+rVV10 and optB88-vdW. Any metal from the precursor by itself grows at this compound face's rates, though it would soon cover the face, so such growth may be false. The precursor's carbon has no sink in the model's main runs, so any that stays shuts the face, and limits the growth by assumption. A lack of deposition by the precursor alone, or a window's upper end, is therefore no sign that it's stable. In the other limit, if its carbon can also become graphite with no barrier, which may be too easy, the precursor alone first goes on depositing at 550 °C in rev-vdW-DF2. Only bare C atoms and chains become graphite, so any other fragments can jam the face, and delay that by over 100 K. Near or below the simulated amounts of N*, DFT's layers rebuild the face or react, so their saturation is unsure, and a real face may go on reacting.", "rev-vdW-DF2": 323.0, "r²SCAN+rVV10": 323.0, "optB88-vdW": 323.0}, {"member": "tetragonal MoSi₂(110)", "note": "None up to 923 K in RPBE. Perhaps lower in rev-vdW-DF2, r²SCAN+rVV10 and optB88-vdW. Any metal from the precursor by itself grows at this compound face's rates, though it would soon cover the face, so such growth may be false. The precursor's carbon has no sink in the model's main runs, so any that stays shuts the face, and limits the growth by assumption. A lack of deposition by the precursor alone, or a window's upper end, is therefore no sign that it's stable. In the other limit, if its carbon can also become graphite with no barrier, which may be too easy, the precursor alone first goes on depositing at 400 °C in rev-vdW-DF2. Only bare C atoms and chains become graphite, so any other fragments can jam the face, and delay that by over 100 K. Near or below the simulated amounts of N*, DFT's layers rebuild the face or react, so their saturation is unsure, and a real face may go on reacting.", "rev-vdW-DF2": 323.0, "r²SCAN+rVV10": 323.0, "optB88-vdW": 323.0}, {"member": "tetragonal MoSi₂(112)", "note": "None up to 923 K in rev-vdW-DF2, r²SCAN+rVV10, optB88-vdW and RPBE. Any metal from the precursor by itself grows at this compound face's rates, though it would soon cover the face, so such growth may be false. The precursor's carbon has no sink in the model's main runs, so any that stays shuts the face, and limits the growth by assumption. A lack of deposition by the precursor alone, or a window's upper end, is therefore no sign that it's stable. In the other limit, if its carbon can also become graphite with no barrier, which may be too easy, the precursor alone first goes on depositing at 500 °C in rev-vdW-DF2. Only bare C atoms and chains become graphite, so any other fragments can jam the face, and delay that by over 100 K. Near or below the simulated amounts of N*, DFT's layers rebuild the face or react, so their saturation is unsure, and a real face may go on reacting."}], "agreement": {"margin": 25.0, "all methods": {"on_each_member's_sign": {"agree": 4, "disagree": 0}, "on_each_pair's_order": {"agree": 0, "disagree": 0, "too_close_to_tell": 6}}, "r²SCAN+rVV10 against rev-vdW-DF2": {"on_each_member's_sign": {"agree": 4, "disagree": 0}, "on_each_pair's_order": {"agree": 0, "disagree": 0, "too_close_to_tell": 6}, "mean_difference": 6.25, "mean_absolute_difference_as_percent_of_the_mean_size": 1.9, "mean_absolute_difference_in_changes_between_members_as_percent_of_their_mean_size": null}, "optB88-vdW against rev-vdW-DF2": {"on_each_member's_sign": {"agree": 4, "disagree": 0}, "on_each_pair's_order": {"agree": 0, "disagree": 0, "too_close_to_tell": 6}, "mean_difference": 6.25, "mean_absolute_difference_as_percent_of_the_mean_size": 1.9, "mean_absolute_difference_in_changes_between_members_as_percent_of_their_mean_size": null}}}, {"quantity": "the lowest temperature at which the precursor by itself goes on depositing if its carbon can also become graphite with no barrier, in K", "methods_and_checks": ["Our own mean-field simulations of thermal ALD on one face of the film, every 25 °C from 50 to 650 °C, with rate constants from plane-wave DFT: rev-vdW-DF2's structures and vibrations, and each functional's single points. Doses are 10 Pa of the precursor for 2 s and 100 Pa of each co-reactant for 10 s. optB88-vdW is close kin to rev-vdW-DF2, and RPBE has no dispersion, which can give a molecule a false barrier to landing. The model has only the film's own surface and buries free carbon only where a quantity says so, so it can miss the decomposition that ends a real window. It assumes that by-products never return, so that an uphill cycle can run, that a dose of Si or B limits itself, and that just one layer of a compound film can react in a cycle, and mixes freely. It also assumes that H and a co-reactant's own species don't crowd the precursor's, though in DFT's layers they do. Many windows rest on that, so a note gives rev-vdW-DF2's value with shared crowding where it differs. Each cycle has its own list of steps, whose choice can change a carbon-bearing precursor's growth hundreds of times, and decide whether there is any. A full layer can jam, since a step's products need their whole size in it, which can give a false lack of growth. Growth can be very sensitive to those sizes: making one residue 7% smaller cut one cycle's a hundredfold, and giving fragments that differ only in H their own sizes, in place of one, moved some onsets by over 200 K, in several functionals alike. Growth counts as the film's where it's near its composition, the precursor doesn't go on depositing with its residues, and no one foreign solid stays favoured, with over one atom a nm² of its foreign elements on the face, through all the doses (in unlimited growth, the precursor's) of the last cycle, or of most of the last ones where they swing. One usually is after some dose, so a real film may be impure. Growth doesn't count as self-limited where a longer dose of the precursor, or of a co-reactant with Al or Zn, was found to raise the deposit steeply, to several layers. All four functionals put every checked deposition from a halide, a carbonyl or RuO4 too far uphill, by about half of its enthalpy's mean size, so a lack of growth, or etching, may be false even where they agree. This model missed our pass mark against published processes (70% of each outcome right, and temperatures within 50 K, better than guessing their median and 75% in order). So did an earlier version, whose cases guided its changes. It ran at its own doses, on flat faces, and is fitted to no case, but wasn't built blind to any. Growth counted, self-limited or not, at any temperature that the paper tried, unless one foreign solid stayed favoured. The figures are rev-vdW-DF2's. Its new cases are too few for a pass. Of 6 processes that grew the metal, it grew it in 3, but all of those are just old cases with one more dose. In 6 that grew an oxide or a nitride, it grew no metal, but nothing else either. For 7 precursors, its temperatures of decomposition were a mean 219 K from the published ones (42% of the absolute temperature; +162 K with its sign), or 120 K (23%; +40 K) if their carbon can become graphite, against 85 K for guessing their median. Many of the published ones are only upper bounds, and one is disputed. On the old cases, which are no test of the changes, it grew the metal in 19 of the 24 that did (RPBE in 4, and rev-vdW-DF2 in 2 if every adsorbate crowds every other), and wrongly in 3 of the 11 that didn't. It was off by 78 K (16%; +58 K) in 18 lowest reported temperatures of growth, against 47 K for guessing, and by 267 K (50%; +255 K) in 8 of decomposition, or 126 K (24%; +37 K) with graphite, against 86 K. Temperatures outside 50 to 650 °C count as those ends, and without graphite 9 of the 15 precursors didn't decompose below 650 °C. Most of the processes that grew the metal burn the ligands of Ru, Rh or Ir, and none confirms the model's growth from a chloride, or of a silicide or an aluminide. The model also missed our pass mark on published processes for Co, Cu, Ni, Pt, W and four nitrides, with no silicide or aluminide among them. They were listed beforehand, but the model was then changed after runs on closely related cycles, and a few weren't calculated. In rev-vdW-DF2 it grew the metal in 13 of 15 that did (7 if every adsorbate crowds every other, and 4 in RPBE), though two of those were only a Cu precursor's own decomposition. The count stayed at 13 until more of nitrogen's steps were added, which made it 14, but that came after these results had been seen, so the gain is no test. It grew the metal in just 2 of 12 more that had been set aside as poorer tests. It grew a conducting nitride in 2 of 10 that did, and only from 450 °C. Of 28 that gave an oxide, another nitride or nothing, it wrongly grew the conductor in 11 (4 with that crowding), and nothing in 14. With O₂ or O₃ as the only co-reactant, all 12 processes of Co, Cu, Ni and W really gave oxides, but it gave the metal in 7. It was off by a mean 122 K (23% of the absolute temperature; +89 K with its sign) in 11 lowest reported temperatures of growth, most of all on the nitrides, against 79 K for guessing their median. In 11 temperatures of decomposition, many only bounds and none on Cu or Ni, it was off by 264 K (51%; +264 K), or 135 K (26%; +84 K) with graphite, against 66 K. Those figures count as 650 °C the 2 that didn't grow below that, and the 7 that didn't decompose (1 with graphite)."], "members": [{"member": "Mo₃Si(110)", "note": "No temperature can be given in RPBE. Any metal from the precursor by itself grows at this compound face's rates, though it would soon cover the face, so such growth may be false. The precursor's carbon has no sink in the model's main runs, so any that stays shuts the face, and limits the growth by assumption. A lack of deposition by the precursor alone, or a window's upper end, is therefore no sign that it's stable. In the other limit, if its carbon can also become graphite with no barrier, which may be too easy, the precursor alone first goes on depositing at 250 °C in rev-vdW-DF2. Only bare C atoms and chains become graphite, so any other fragments can jam the face, and delay that by over 100 K. Near or below the simulated amounts of N*, DFT's layers rebuild the face or react, so their saturation is unsure, and a real face may go on reacting.", "rev-vdW-DF2": 523.0, "optB88-vdW": 573.0}, {"member": "Mo₅Si₃(110)", "note": "No temperature can be given in RPBE. Any metal from the precursor by itself grows at this compound face's rates, though it would soon cover the face, so such growth may be false. The precursor's carbon has no sink in the model's main runs, so any that stays shuts the face, and limits the growth by assumption. A lack of deposition by the precursor alone, or a window's upper end, is therefore no sign that it's stable. In the other limit, if its carbon can also become graphite with no barrier, which may be too easy, the precursor alone first goes on depositing at 475 °C in rev-vdW-DF2. Only bare C atoms and chains become graphite, so any other fragments can jam the face, and delay that by over 100 K. Near or below the simulated amounts of N*, DFT's layers rebuild the face or react, so their saturation is unsure, and a real face may go on reacting.", "rev-vdW-DF2": 748.0, "optB88-vdW": 798.0}, {"member": "hexagonal MoSi₂(10-11)", "note": "No temperature can be given in RPBE. Any metal from the precursor by itself grows at this compound face's rates, though it would soon cover the face, so such growth may be false. The precursor's carbon has no sink in the model's main runs, so any that stays shuts the face, and limits the growth by assumption. A lack of deposition by the precursor alone, or a window's upper end, is therefore no sign that it's stable. In the other limit, if its carbon can also become graphite with no barrier, which may be too easy, the precursor alone first goes on depositing at 550 °C in rev-vdW-DF2. Only bare C atoms and chains become graphite, so any other fragments can jam the face, and delay that by over 100 K. Near or below the simulated amounts of N*, DFT's layers rebuild the face or react, so their saturation is unsure, and a real face may go on reacting.", "r²SCAN+rVV10": 923.0}, {"member": "tetragonal MoSi₂(110)", "note": "No temperature can be given in RPBE. Any metal from the precursor by itself grows at this compound face's rates, though it would soon cover the face, so such growth may be false. The precursor's carbon has no sink in the model's main runs, so any that stays shuts the face, and limits the growth by assumption. A lack of deposition by the precursor alone, or a window's upper end, is therefore no sign that it's stable. In the other limit, if its carbon can also become graphite with no barrier, which may be too easy, the precursor alone first goes on depositing at 400 °C in rev-vdW-DF2. Only bare C atoms and chains become graphite, so any other fragments can jam the face, and delay that by over 100 K. Near or below the simulated amounts of N*, DFT's layers rebuild the face or react, so their saturation is unsure, and a real face may go on reacting.", "rev-vdW-DF2": 673.0, "r²SCAN+rVV10": 873.0, "optB88-vdW": 673.0}, {"member": "tetragonal MoSi₂(112)", "note": "No temperature can be given in RPBE. With shared crowding, 573 K. Any metal from the precursor by itself grows at this compound face's rates, though it would soon cover the face, so such growth may be false. The precursor's carbon has no sink in the model's main runs, so any that stays shuts the face, and limits the growth by assumption. A lack of deposition by the precursor alone, or a window's upper end, is therefore no sign that it's stable. In the other limit, if its carbon can also become graphite with no barrier, which may be too easy, the precursor alone first goes on depositing at 500 °C in rev-vdW-DF2. Only bare C atoms and chains become graphite, so any other fragments can jam the face, and delay that by over 100 K. Near or below the simulated amounts of N*, DFT's layers rebuild the face or react, so their saturation is unsure, and a real face may go on reacting.", "rev-vdW-DF2": 773.0, "r²SCAN+rVV10": 523.0, "optB88-vdW": 798.0}]}, {"quantity": "the width of the film's window of self-limited growth up to 400 °C, in K (25 for each temperature in it)", "methods_and_checks": ["Our own mean-field simulations of thermal ALD on one face of the film, every 25 °C from 50 to 650 °C, with rate constants from plane-wave DFT: rev-vdW-DF2's structures and vibrations, and each functional's single points. Doses are 10 Pa of the precursor for 2 s and 100 Pa of each co-reactant for 10 s. optB88-vdW is close kin to rev-vdW-DF2, and RPBE has no dispersion, which can give a molecule a false barrier to landing. The model has only the film's own surface and buries free carbon only where a quantity says so, so it can miss the decomposition that ends a real window. It assumes that by-products never return, so that an uphill cycle can run, that a dose of Si or B limits itself, and that just one layer of a compound film can react in a cycle, and mixes freely. It also assumes that H and a co-reactant's own species don't crowd the precursor's, though in DFT's layers they do. Many windows rest on that, so a note gives rev-vdW-DF2's value with shared crowding where it differs. Each cycle has its own list of steps, whose choice can change a carbon-bearing precursor's growth hundreds of times, and decide whether there is any. A full layer can jam, since a step's products need their whole size in it, which can give a false lack of growth. Growth can be very sensitive to those sizes: making one residue 7% smaller cut one cycle's a hundredfold, and giving fragments that differ only in H their own sizes, in place of one, moved some onsets by over 200 K, in several functionals alike. Growth counts as the film's where it's near its composition, the precursor doesn't go on depositing with its residues, and no one foreign solid stays favoured, with over one atom a nm² of its foreign elements on the face, through all the doses (in unlimited growth, the precursor's) of the last cycle, or of most of the last ones where they swing. One usually is after some dose, so a real film may be impure. Growth doesn't count as self-limited where a longer dose of the precursor, or of a co-reactant with Al or Zn, was found to raise the deposit steeply, to several layers. All four functionals put every checked deposition from a halide, a carbonyl or RuO4 too far uphill, by about half of its enthalpy's mean size, so a lack of growth, or etching, may be false even where they agree. This model missed our pass mark against published processes (70% of each outcome right, and temperatures within 50 K, better than guessing their median and 75% in order). So did an earlier version, whose cases guided its changes. It ran at its own doses, on flat faces, and is fitted to no case, but wasn't built blind to any. Growth counted, self-limited or not, at any temperature that the paper tried, unless one foreign solid stayed favoured. The figures are rev-vdW-DF2's. Its new cases are too few for a pass. Of 6 processes that grew the metal, it grew it in 3, but all of those are just old cases with one more dose. In 6 that grew an oxide or a nitride, it grew no metal, but nothing else either. For 7 precursors, its temperatures of decomposition were a mean 219 K from the published ones (42% of the absolute temperature; +162 K with its sign), or 120 K (23%; +40 K) if their carbon can become graphite, against 85 K for guessing their median. Many of the published ones are only upper bounds, and one is disputed. On the old cases, which are no test of the changes, it grew the metal in 19 of the 24 that did (RPBE in 4, and rev-vdW-DF2 in 2 if every adsorbate crowds every other), and wrongly in 3 of the 11 that didn't. It was off by 78 K (16%; +58 K) in 18 lowest reported temperatures of growth, against 47 K for guessing, and by 267 K (50%; +255 K) in 8 of decomposition, or 126 K (24%; +37 K) with graphite, against 86 K. Temperatures outside 50 to 650 °C count as those ends, and without graphite 9 of the 15 precursors didn't decompose below 650 °C. Most of the processes that grew the metal burn the ligands of Ru, Rh or Ir, and none confirms the model's growth from a chloride, or of a silicide or an aluminide. The model also missed our pass mark on published processes for Co, Cu, Ni, Pt, W and four nitrides, with no silicide or aluminide among them. They were listed beforehand, but the model was then changed after runs on closely related cycles, and a few weren't calculated. In rev-vdW-DF2 it grew the metal in 13 of 15 that did (7 if every adsorbate crowds every other, and 4 in RPBE), though two of those were only a Cu precursor's own decomposition. The count stayed at 13 until more of nitrogen's steps were added, which made it 14, but that came after these results had been seen, so the gain is no test. It grew the metal in just 2 of 12 more that had been set aside as poorer tests. It grew a conducting nitride in 2 of 10 that did, and only from 450 °C. Of 28 that gave an oxide, another nitride or nothing, it wrongly grew the conductor in 11 (4 with that crowding), and nothing in 14. With O₂ or O₃ as the only co-reactant, all 12 processes of Co, Cu, Ni and W really gave oxides, but it gave the metal in 7. It was off by a mean 122 K (23% of the absolute temperature; +89 K with its sign) in 11 lowest reported temperatures of growth, most of all on the nitrides, against 79 K for guessing their median. In 11 temperatures of decomposition, many only bounds and none on Cu or Ni, it was off by 264 K (51%; +264 K), or 135 K (26%; +84 K) with graphite, against 66 K. Those figures count as 650 °C the 2 that didn't grow below that, and the 7 that didn't decompose (1 with graphite)."], "members": [{"member": "Mo₃Si(110)", "note": "Any metal from the precursor by itself grows at this compound face's rates, though it would soon cover the face, so such growth may be false. The precursor's carbon has no sink in the model's main runs, so any that stays shuts the face, and limits the growth by assumption. A lack of deposition by the precursor alone, or a window's upper end, is therefore no sign that it's stable. In the other limit, if its carbon can also become graphite with no barrier, which may be too easy, the precursor alone first goes on depositing at 250 °C in rev-vdW-DF2. Only bare C atoms and chains become graphite, so any other fragments can jam the face, and delay that by over 100 K. Near or below the simulated amounts of N*, DFT's layers rebuild the face or react, so their saturation is unsure, and a real face may go on reacting.", "rev-vdW-DF2": 0.0, "r²SCAN+rVV10": 0.0, "optB88-vdW": 0.0, "RPBE": 0.0}, {"member": "Mo₅Si₃(110)", "note": "Any metal from the precursor by itself grows at this compound face's rates, though it would soon cover the face, so such growth may be false. The precursor's carbon has no sink in the model's main runs, so any that stays shuts the face, and limits the growth by assumption. A lack of deposition by the precursor alone, or a window's upper end, is therefore no sign that it's stable. In the other limit, if its carbon can also become graphite with no barrier, which may be too easy, the precursor alone first goes on depositing at 475 °C in rev-vdW-DF2. Only bare C atoms and chains become graphite, so any other fragments can jam the face, and delay that by over 100 K. Near or below the simulated amounts of N*, DFT's layers rebuild the face or react, so their saturation is unsure, and a real face may go on reacting.", "rev-vdW-DF2": 0.0, "r²SCAN+rVV10": 0.0, "optB88-vdW": 0.0, "RPBE": 0.0}, {"member": "hexagonal MoSi₂(10-11)", "note": "Any metal from the precursor by itself grows at this compound face's rates, though it would soon cover the face, so such growth may be false. The precursor's carbon has no sink in the model's main runs, so any that stays shuts the face, and limits the growth by assumption. A lack of deposition by the precursor alone, or a window's upper end, is therefore no sign that it's stable. In the other limit, if its carbon can also become graphite with no barrier, which may be too easy, the precursor alone first goes on depositing at 550 °C in rev-vdW-DF2. Only bare C atoms and chains become graphite, so any other fragments can jam the face, and delay that by over 100 K. Near or below the simulated amounts of N*, DFT's layers rebuild the face or react, so their saturation is unsure, and a real face may go on reacting.", "rev-vdW-DF2": 0.0, "r²SCAN+rVV10": 0.0, "optB88-vdW": 0.0, "RPBE": 0.0}, {"member": "tetragonal MoSi₂(110)", "note": "Any metal from the precursor by itself grows at this compound face's rates, though it would soon cover the face, so such growth may be false. The precursor's carbon has no sink in the model's main runs, so any that stays shuts the face, and limits the growth by assumption. A lack of deposition by the precursor alone, or a window's upper end, is therefore no sign that it's stable. In the other limit, if its carbon can also become graphite with no barrier, which may be too easy, the precursor alone first goes on depositing at 400 °C in rev-vdW-DF2. Only bare C atoms and chains become graphite, so any other fragments can jam the face, and delay that by over 100 K. Near or below the simulated amounts of N*, DFT's layers rebuild the face or react, so their saturation is unsure, and a real face may go on reacting.", "rev-vdW-DF2": 0.0, "r²SCAN+rVV10": 0.0, "optB88-vdW": 0.0, "RPBE": 0.0}, {"member": "tetragonal MoSi₂(112)", "note": "Any metal from the precursor by itself grows at this compound face's rates, though it would soon cover the face, so such growth may be false. The precursor's carbon has no sink in the model's main runs, so any that stays shuts the face, and limits the growth by assumption. A lack of deposition by the precursor alone, or a window's upper end, is therefore no sign that it's stable. In the other limit, if its carbon can also become graphite with no barrier, which may be too easy, the precursor alone first goes on depositing at 500 °C in rev-vdW-DF2. Only bare C atoms and chains become graphite, so any other fragments can jam the face, and delay that by over 100 K. Near or below the simulated amounts of N* and Si*, DFT's layers rebuild the face or react, so their saturation is unsure, and a real face may go on reacting.", "rev-vdW-DF2": 0.0, "r²SCAN+rVV10": 0.0, "optB88-vdW": 0.0, "RPBE": 0.0}], "agreement": {"margin": 25.0, "all methods but RPBE": {"on_each_member's_sign": {"agree": 0, "disagree": 0, "too_close_to_tell": 5}, "on_each_pair's_order": {"agree": 0, "disagree": 0, "too_close_to_tell": 10}}, "all methods": {"on_each_member's_sign": {"agree": 0, "disagree": 0, "too_close_to_tell": 5}, "on_each_pair's_order": {"agree": 0, "disagree": 0, "too_close_to_tell": 10}}, "r²SCAN+rVV10 against rev-vdW-DF2": {"on_each_member's_sign": {"agree": 0, "disagree": 0, "too_close_to_tell": 5}, "on_each_pair's_order": {"agree": 0, "disagree": 0, "too_close_to_tell": 10}, "mean_difference": 0.0, "mean_absolute_difference_as_percent_of_the_mean_size": null, "mean_absolute_difference_in_changes_between_members_as_percent_of_their_mean_size": null}, "optB88-vdW against rev-vdW-DF2": {"on_each_member's_sign": {"agree": 0, "disagree": 0, "too_close_to_tell": 5}, "on_each_pair's_order": {"agree": 0, "disagree": 0, "too_close_to_tell": 10}, "mean_difference": 0.0, "mean_absolute_difference_as_percent_of_the_mean_size": null, "mean_absolute_difference_in_changes_between_members_as_percent_of_their_mean_size": null}, "RPBE against rev-vdW-DF2": {"on_each_member's_sign": {"agree": 0, "disagree": 0, "too_close_to_tell": 5}, "on_each_pair's_order": {"agree": 0, "disagree": 0, "too_close_to_tell": 10}, "mean_difference": 0.0, "mean_absolute_difference_as_percent_of_the_mean_size": null, "mean_absolute_difference_in_changes_between_members_as_percent_of_their_mean_size": null}}}]}